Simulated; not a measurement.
{"material": "R-3c Ga₂O₃(01-12) on P-31m BaSb₂O₆(10-11)", "family": "junctions of semiconductors and insulators", "design": {"substrate": "BaSb2O6", "film": "Ga2O3 R-3c", "fit": 1}, "method": "One abrupt interface between two stoichiometric slabs in vacuum, at 0 K, with the film strained to the substrate. Each crystal was relaxed beforehand in r²SCAN+rVV10 in VASP. The learned potential PET-MAD ranked its faces and endings, and with D3 chose the arrangement, and but for a ferromagnet set the film's thinning and inner displacements and each slab's far face, which DFT holds as they are. r²SCAN+rVV10 in our DFT code (PAW, 480 eV, dipole correction) relaxed up to 6 Å on each side of the interface, and the same atoms of each slab alone, for up to three pairs of endings. The values are those of the pair with the highest work of separation less what its two cuts cost in the potential. Band edges are those of the unstrained bulk crystals in HSE06, plus any spin–orbit shift from r²SCAN in VASP, lined up by the atoms' potentials in each slab's middle, and followed to the interface along any field there.", "check_against_measurements": {"summary": "The valence offsets were compared with published measurements on 103 pairs, whatever face was measured, and the conduction offsets on 40, many of them derived from measured gaps. They were 0.91 and 0.93 eV off (root mean square). Half of the valence offsets were within 0.38 eV, but 19 missed by over 1 eV, and the worst by 3.9 eV. Sorted afterwards, those with a face that is said to be made neutral by a partly filled plane, or with a warning of a field, did no better than predicting no change, and those with a gap of over 6 eV were about 1.2 eV off. The work and the dipole are unchecked. About a fifth of the library was added after this comparison: most of its magnets, ordered alloys and semimetals, every crystal of over 24 atoms, and those with Pr, Nd or a noble gas.", "properties": {"valence offset": {"bar": "missed, with a mean error in a change of 0.92 eV, against a bar of 0.35 and 1.76 for predicting no change", "least_change_taken_as_resolved": "0.95 eV"}, "conduction offset": {"bar": "missed, with a mean error in a change of 0.70 eV, against a bar of 0.35 and 1.42 for predicting no change", "least_change_taken_as_resolved": "0.95 eV"}}}, "known_limit": "Our DFT code often warns that a k-mesh, which is shifted off Γ, lacks the crystal's symmetry. For 107 bulk crystals with that warning, the HSE06 gaps were within 0.1 eV of VASP's. Its effect on the slabs is untested.", "warnings": ["Nothing tests whether the two crystals would react, or whether this interface could be grown. Other faces, endings or oxygen contents can give very different values."], "substrate": {"formula": "BaSb2O6", "space_group": "P-31m", "lattice_lengths_A": [5.313, 5.313, 5.758], "face": "(10-11)", "cells_in_the_ending": 1, "outer_planes_before_relaxing": "O₂, Sb at 0.5 Å, BaO at 1.0 Å, O at 1.4 Å", "hse06_gap_eV": 4.87, "spin_orbit_coupling_included": true, "bare_ionisation_energy_eV": 8.55, "bare_electron_affinity_eV": 3.69}, "film": {"formula": "Ga2O3", "space_group": "R-3c", "lattice_lengths_A": [4.985, 4.985, 13.421], "face": "(01-12)", "cells_in_the_ending": 1, "outer_planes_before_relaxing": "O₂, Ga₂ at 0.3 Å, O₂ at 1.1 Å, Ga₂ at 1.9 Å", "hse06_gap_eV": 4.63, "spin_orbit_coupling_included": true, "bare_ionisation_energy_eV": 8.13, "bare_electron_affinity_eV": 3.5}, "fit": "3 cells of Ga₂O₃(01-12) on 2 of BaSb₂O₆(10-11), with [01-1-1] along [1-210], in 78.3 Å² and 258 atoms; the film is strained by −0.1% and −1.4% in the plane and +1.1% along its normal", "values": {"valence_offset_eV": 0.32, "conduction_offset_eV": 0.09, "work_of_separation_J_per_m2": 1.52, "shortest_distance_across_A": 1.87, "interface_dipole_eV": -0.1, "alignment": "between types I and II, as the two conduction edges are nearly level"}, "standard_errors": {}, "definitions": {"valence_offset_eV": "The film's valence edge less the substrate's.", "conduction_offset_eV": "The film's conduction edge less the substrate's.", "work_of_separation_J_per_m2": "The energy to part the interface into two relaxed slabs, with the film still strained.", "shortest_distance_across_A": "The shortest distance between an atom of the substrate and one of the film.", "interface_dipole_eV": "How far joining raises the film's levels against the substrate's, from where a common vacuum level puts them."}, "search": ["the learned potential PET-MAD, with D3's dispersion, relaxed 32 placings, and has a work of separation of 1.51 J/m² for this one", "BaSb₂O₆ ends, before relaxing and in one cell of its face, in O₂, Sb at 0.5 Å, BaO at 1.0 Å, O at 1.4 Å", "Ga₂O₃ ends, before relaxing and in one cell of its face, in O₂, Ga₂ at 0.3 Å, O₂ at 1.1 Å, Ga₂ at 1.9 Å"], "other_endings": [], "bonding": "shortest distance across 1.87 Å (Ga–O, the film's atom first); contacts within 1.17 times their covalent radii and 0.7 Å of both atoms' shortest: Ga–O 5.1 per nm² at 1.87–1.98 Å, O–Sb 2.6 per nm² at 2.02–2.14 Å, O–Ba 3.8 per nm² at 2.67–3.29 Å, Ga–Ba 1.3 per nm² at 3.64 Å", "structure": {"cell_A": [[5.313, 0.0, 0.0], [0.0, 14.742, 0.0], [0.0, 0.0, 51.84]], "symbols": "O O Sb O Ba O Sb O O O O Sb O Ba O Sb O O O O Sb O Ba O Sb O O O O Sb O Ba O Sb O O O O Sb O Ba O Sb O O O O Sb O Ba O Sb O O O O Sb O Ba O Sb O O O O Sb O Ba O Sb O O O O Sb O Ba O Sb O O O O Sb O Ba O Sb O O O O Sb O Ba O Sb O O O O Sb O Ba O Sb O O O O Ga Ga O O Ga Ga O O O O Ga Ga O O Ga Ga O O O O Ga Ga O O Ga Ga O O O O Ga Ga O O Ga Ga O O O O Ga Ga O O Ga Ga O O O O Ga Ga O O Ga Ga O O O O Ga Ga O O Ga Ga O O O O Ga Ga O O Ga Ga O O O O Ga Ga O O Ga Ga O O O O Ga Ga O O Ga Ga O O O O Ga Ga O O Ga Ga O O O O Ga Ga O O Ga Ga O O O O Ga Ga O O Ga Ga O O O O Ga Ga O O Ga Ga O O O O Ga Ga O O Ga Ga O O", "substrate_atoms": 108, "positions_from_the_learned_potential_A": [[1.59, 4.4, 6.73], [0.39, 1.65, 6.69], [0.04, 3.34, 7.41], [4.32, 5.06, 7.44], [2.54, 0.35, 7.73], [3.63, 2.74, 8.24], [2.65, 4.48, 8.39], [2.05, 6.35, 8.85], [1.06, 3.46, 9.08], [1.65, 0.09, 10.24], [3.31, 4.65, 10.28], [2.66, 6.46, 10.76], [4.3, 0.77, 11.1], [5.27, 3.26, 11.44], [1.02, 5.73, 11.66], [2.66, 0.04, 11.98], [2.04, 1.88, 12.48], [3.68, 6.39, 12.5], [4.29, 2.98, 13.86], [3.27, 0.13, 13.88], [2.66, 1.96, 14.38], [1.64, 3.65, 14.69], [2.66, 6.12, 14.97], [1.02, 1.23, 15.26], [0.0, 2.92, 15.57], [4.7, 4.75, 16.07], [3.68, 1.9, 16.09], [1.64, 5.85, 17.45], [0.61, 3.0, 17.47], [5.31, 4.83, 17.97], [4.29, 6.52, 18.29], [2.66, 1.63, 18.57], [3.68, 4.1, 18.85], [2.66, 5.79, 19.17], [4.7, 0.25, 19.67], [1.02, 4.77, 19.68], [1.64, 1.36, 21.05], [3.27, 5.87, 21.07], [5.31, 0.33, 21.56], [4.3, 2.02, 21.86], [5.31, 4.53, 22.15], [1.02, 7.0, 22.49], [2.66, 1.31, 22.75], [2.06, 3.16, 23.06], [1.03, 0.28, 23.29], [4.2, 4.29, 24.53], [3.24, 1.55, 24.68], [2.51, 3.38, 24.97], [1.41, 4.99, 25.03], [5.24, 14.72, 25.7], [0.83, 2.58, 25.72], [5.24, 4.3, 26.24], [5.23, 6.13, 26.76], [3.25, 4.11, 26.76], [4.25, 11.77, 6.73], [3.04, 9.02, 6.69], [2.7, 10.71, 7.41], [1.66, 12.43, 7.44], [5.19, 7.72, 7.73], [0.97, 10.11, 8.24], [5.31, 11.86, 8.39], [4.7, 13.72, 8.85], [3.71, 10.83, 9.08], [4.31, 7.47, 10.24], [0.65, 12.02, 10.28], [5.31, 13.83, 10.76], [1.64, 8.14, 11.1], [2.61, 10.63, 11.44], [3.68, 13.1, 11.66], [0.0, 7.42, 11.98], [4.7, 9.25, 12.48], [1.02, 13.77, 12.5], [1.64, 10.35, 13.86], [0.61, 7.5, 13.88], [5.31, 9.33, 14.38], [4.29, 11.02, 14.69], [0.0, 13.5, 14.97], [3.68, 8.6, 15.26], [2.66, 10.29, 15.57], [2.04, 12.12, 16.07], [1.02, 9.27, 16.09], [4.29, 13.23, 17.45], [3.27, 10.37, 17.47], [2.66, 12.2, 17.97], [1.64, 13.89, 18.29], [-0.0, 9.0, 18.57], [1.02, 11.47, 18.85], [0.0, 13.16, 19.17], [2.04, 7.62, 19.67], [3.68, 12.14, 19.68], [4.29, 8.73, 21.05], [0.61, 13.24, 21.07], [2.66, 7.71, 21.56], [1.63, 9.4, 21.9], [2.64, 11.89, 22.17], [3.7, 14.36, 22.51], [5.3, 8.68, 22.78], [4.66, 10.51, 23.22], [3.67, 7.66, 23.3], [1.52, 11.74, 24.62], [0.56, 8.85, 24.73], [5.2, 10.68, 25.13], [4.2, 12.39, 25.21], [2.53, 7.3, 25.79], [3.51, 10.1, 26.1], [2.6, 11.9, 26.29], [2.38, 13.86, 26.56], [0.84, 10.94, 26.89], [3.3, 2.39, 45.14], [0.65, 3.39, 45.15], [4.19, 3.96, 44.72], [1.54, 6.73, 44.72], [0.06, 5.62, 44.14], [2.71, 5.07, 44.14], [3.88, 6.53, 43.32], [1.22, 4.16, 43.32], [4.63, 3.35, 42.89], [1.98, 2.43, 42.9], [1.07, 4.87, 41.53], [3.72, 5.82, 41.53], [1.84, 6.58, 41.16], [4.5, 4.11, 41.16], [3.02, 3.15, 40.39], [0.37, 2.62, 40.39], [1.55, 4.11, 39.61], [4.21, 6.58, 39.61], [2.32, 5.83, 39.27], [4.98, 4.86, 39.27], [4.05, 2.4, 37.84], [1.4, 3.37, 37.84], [4.82, 4.12, 37.5], [2.17, 6.57, 37.5], [0.69, 5.61, 36.72], [3.35, 5.08, 36.72], [4.53, 6.57, 35.94], [1.87, 4.12, 35.94], [5.3, 3.37, 35.6], [2.64, 2.41, 35.6], [1.72, 4.86, 34.17], [4.38, 5.83, 34.17], [2.49, 6.58, 33.83], [5.15, 4.11, 33.83], [3.67, 3.14, 33.05], [1.02, 2.62, 33.05], [2.21, 4.1, 32.27], [4.86, 6.59, 32.3], [2.98, 5.8, 31.92], [0.34, 4.89, 31.96], [4.75, 2.51, 30.56], [2.01, 3.36, 30.47], [0.19, 4.26, 30.19], [2.86, 6.53, 30.13], [1.39, 5.6, 29.29], [4.02, 5.08, 29.34], [5.19, 6.72, 28.54], [2.58, 4.02, 28.6], [0.58, 3.48, 28.1], [3.3, 2.28, 28.42], [3.3, 7.3, 45.14], [0.65, 8.31, 45.15], [4.19, 8.87, 44.72], [1.54, 11.65, 44.72], [0.06, 10.54, 44.14], [2.71, 9.98, 44.14], [3.88, 11.45, 43.32], [1.22, 9.07, 43.32], [4.63, 8.26, 42.89], [1.98, 7.34, 42.9], [1.07, 9.79, 41.53], [3.72, 10.73, 41.53], [1.84, 11.49, 41.16], [4.5, 9.03, 41.16], [3.02, 8.06, 40.39], [0.37, 7.54, 40.39], [1.55, 9.03, 39.61], [4.21, 11.49, 39.61], [2.32, 10.74, 39.27], [4.98, 9.78, 39.27], [4.05, 7.32, 37.84], [1.4, 8.28, 37.84], [4.82, 9.03, 37.5], [2.17, 11.48, 37.5], [0.69, 10.52, 36.72], [3.35, 9.99, 36.72], [4.53, 11.49, 35.94], [1.87, 9.04, 35.94], [5.3, 8.28, 35.6], [2.64, 7.32, 35.6], [1.72, 9.78, 34.17], [4.38, 10.74, 34.17], [2.49, 11.49, 33.83], [5.15, 9.02, 33.83], [3.68, 8.06, 33.08], [1.02, 7.54, 33.09], [2.2, 9.02, 32.32], [4.86, 11.48, 32.29], [2.97, 10.73, 31.97], [0.31, 9.76, 31.95], [4.75, 7.29, 30.54], [2.1, 8.24, 30.61], [0.18, 9.0, 30.18], [2.85, 11.51, 30.23], [1.43, 10.53, 29.48], [4.07, 10.0, 29.35], [5.26, 11.43, 28.59], [2.52, 8.97, 28.84], [0.78, 8.35, 28.36], [3.36, 7.39, 28.33], [3.3, 12.21, 45.14], [0.65, 13.22, 45.15], [4.19, 13.79, 44.72], [1.54, 1.82, 44.72], [0.06, 0.71, 44.14], [2.71, 0.15, 44.14], [3.88, 1.62, 43.32], [1.22, 13.99, 43.32], [4.63, 13.18, 42.89], [1.98, 12.26, 42.9], [1.07, 14.7, 41.53], [3.72, 0.9, 41.53], [1.84, 1.67, 41.16], [4.5, 13.94, 41.16], [3.02, 12.98, 40.39], [0.37, 12.45, 40.39], [1.55, 13.94, 39.61], [4.21, 1.66, 39.61], [2.32, 0.91, 39.27], [4.98, 14.69, 39.27], [4.05, 12.23, 37.84], [1.4, 13.2, 37.84], [4.82, 13.95, 37.5], [2.17, 1.65, 37.5], [0.69, 0.69, 36.72], [3.35, 0.17, 36.72], [4.53, 1.66, 35.94], [1.87, 13.95, 35.94], [5.3, 13.2, 35.6], [2.64, 12.23, 35.6], [1.72, 14.69, 34.17], [4.38, 0.91, 34.17], [2.49, 1.66, 33.83], [5.15, 13.94, 33.83], [3.67, 12.99, 33.05], [1.01, 12.46, 33.05], [2.19, 13.94, 32.25], [4.85, 1.66, 32.27], [2.96, 0.92, 31.89], [0.3, 14.7, 31.88], [4.66, 12.2, 30.53], [2.05, 13.22, 30.49], [0.08, 13.9, 30.1], [2.71, 1.59, 30.13], [1.23, 0.73, 29.22], [3.91, 0.09, 29.3], [5.07, 1.84, 28.82], [2.39, 13.89, 28.5], [0.58, 13.17, 28.37], [3.33, 12.11, 28.16]], "relaxed_positions_A": [[1.59, 4.4, 6.73], [0.39, 1.65, 6.69], [0.04, 3.34, 7.41], [4.32, 5.06, 7.44], [2.54, 0.35, 7.73], [3.63, 2.74, 8.24], [2.65, 4.48, 8.39], [2.05, 6.35, 8.85], [1.06, 3.46, 9.08], [1.65, 0.09, 10.24], [3.31, 4.65, 10.28], [2.66, 6.46, 10.76], [4.3, 0.77, 11.1], [5.27, 3.26, 11.44], [1.02, 5.73, 11.66], [2.66, 0.04, 11.98], [2.04, 1.88, 12.48], [3.68, 6.39, 12.5], [4.29, 2.98, 13.86], [3.27, 0.13, 13.88], [2.66, 1.96, 14.38], [1.64, 3.65, 14.69], [2.66, 6.12, 14.97], [1.02, 1.23, 15.26], [0.0, 2.92, 15.57], [4.7, 4.75, 16.07], [3.68, 1.9, 16.09], [1.64, 5.85, 17.45], [0.61, 3.0, 17.47], [5.31, 4.83, 17.97], [4.29, 6.52, 18.29], [2.66, 1.63, 18.57], [3.68, 4.1, 18.85], [2.66, 5.79, 19.17], [4.7, 0.25, 19.67], [1.02, 4.77, 19.68], [1.64, 1.36, 21.05], [3.27, 5.87, 21.07], [5.31, 0.33, 21.56], [4.3, 2.01, 21.86], [5.31, 4.53, 22.15], [1.03, 7.0, 22.49], [2.66, 1.31, 22.75], [2.06, 3.16, 23.06], [1.04, 0.28, 23.28], [4.2, 4.28, 24.52], [3.23, 1.55, 24.68], [2.5, 3.37, 24.96], [1.4, 4.97, 25.02], [5.23, 14.71, 25.69], [0.82, 2.57, 25.71], [5.23, 4.29, 26.23], [5.23, 6.11, 26.76], [3.25, 4.1, 26.75], [4.25, 11.77, 6.73], [3.04, 9.02, 6.69], [2.7, 10.71, 7.41], [1.66, 12.43, 7.44], [5.19, 7.72, 7.73], [0.97, 10.11, 8.24], [5.31, 11.86, 8.39], [4.7, 13.72, 8.85], [3.71, 10.83, 9.08], [4.31, 7.47, 10.24], [0.65, 12.02, 10.28], [5.31, 13.83, 10.76], [1.64, 8.14, 11.1], [2.61, 10.63, 11.44], [3.68, 13.1, 11.66], [0.0, 7.42, 11.98], [4.7, 9.25, 12.48], [1.02, 13.77, 12.5], [1.64, 10.35, 13.86], [0.61, 7.5, 13.88], [5.31, 9.33, 14.38], [4.29, 11.02, 14.69], [0.0, 13.5, 14.97], [3.68, 8.6, 15.26], [2.66, 10.29, 15.57], [2.04, 12.12, 16.07], [1.02, 9.27, 16.09], [4.29, 13.23, 17.45], [3.27, 10.37, 17.47], [2.66, 12.2, 17.97], [1.64, 13.89, 18.29], [0.0, 9.0, 18.57], [1.02, 11.47, 18.85], [0.0, 13.16, 19.17], [2.04, 7.62, 19.67], [3.68, 12.14, 19.68], [4.29, 8.73, 21.05], [0.61, 13.24, 21.07], [2.66, 7.71, 21.56], [1.63, 9.4, 21.89], [2.65, 11.89, 22.17], [3.7, 14.37, 22.51], [5.31, 8.68, 22.78], [4.66, 10.5, 23.22], [3.67, 7.66, 23.29], [1.52, 11.72, 24.61], [0.55, 8.84, 24.72], [5.2, 10.67, 25.13], [4.2, 12.37, 25.2], [2.53, 7.28, 25.78], [3.51, 10.09, 26.1], [2.59, 11.89, 26.27], [2.38, 13.85, 26.54], [0.83, 10.92, 26.89], [3.3, 2.38, 45.12], [0.65, 3.39, 45.13], [4.19, 3.95, 44.7], [1.54, 6.73, 44.7], [0.06, 5.62, 44.12], [2.72, 5.06, 44.12], [3.88, 6.53, 43.3], [1.22, 4.15, 43.3], [4.63, 3.35, 42.87], [1.98, 2.42, 42.87], [1.07, 4.87, 41.5], [3.73, 5.81, 41.51], [1.84, 6.58, 41.14], [4.5, 4.11, 41.14], [3.03, 3.15, 40.37], [0.37, 2.62, 40.37], [1.55, 4.11, 39.59], [4.21, 6.57, 39.59], [2.32, 5.82, 39.25], [4.98, 4.86, 39.25], [4.05, 2.4, 37.81], [1.4, 3.36, 37.81], [4.82, 4.11, 37.48], [2.17, 6.56, 37.48], [0.69, 5.6, 36.7], [3.35, 5.08, 36.7], [4.53, 6.57, 35.92], [1.87, 4.12, 35.92], [5.3, 3.37, 35.58], [2.65, 2.4, 35.58], [1.72, 4.86, 34.14], [4.38, 5.82, 34.15], [2.49, 6.57, 33.81], [5.15, 4.1, 33.81], [3.67, 3.14, 33.03], [1.02, 2.62, 33.03], [2.2, 4.1, 32.25], [4.85, 6.58, 32.28], [2.98, 5.8, 31.91], [0.33, 4.88, 31.94], [4.75, 2.5, 30.55], [2.01, 3.36, 30.46], [0.19, 4.25, 30.17], [2.86, 6.53, 30.11], [1.39, 5.59, 29.27], [4.01, 5.08, 29.33], [5.18, 6.71, 28.52], [2.57, 4.01, 28.59], [0.57, 3.46, 28.1], [3.29, 2.27, 28.41], [3.3, 7.29, 45.12], [0.65, 8.3, 45.13], [4.19, 8.87, 44.7], [1.54, 11.64, 44.7], [0.06, 10.53, 44.12], [2.72, 9.98, 44.12], [3.88, 11.44, 43.3], [1.22, 9.07, 43.3], [4.63, 8.26, 42.87], [1.98, 7.34, 42.87], [1.07, 9.78, 41.5], [3.73, 10.73, 41.51], [1.84, 11.49, 41.14], [4.5, 9.02, 41.14], [3.03, 8.06, 40.37], [0.37, 7.53, 40.37], [1.55, 9.02, 39.59], [4.21, 11.49, 39.59], [2.32, 10.74, 39.25], [4.98, 9.77, 39.25], [4.05, 7.31, 37.81], [1.4, 8.28, 37.81], [4.82, 9.03, 37.48], [2.17, 11.48, 37.48], [0.69, 10.52, 36.7], [3.35, 9.99, 36.7], [4.53, 11.48, 35.92], [1.87, 9.03, 35.92], [5.3, 8.28, 35.58], [2.65, 7.32, 35.58], [1.72, 9.77, 34.14], [4.38, 10.73, 34.15], [2.49, 11.48, 33.81], [5.15, 9.02, 33.81], [3.68, 8.05, 33.06], [1.02, 7.53, 33.07], [2.2, 9.02, 32.3], [4.86, 11.47, 32.28], [2.97, 10.73, 31.95], [0.31, 9.76, 31.93], [4.75, 7.29, 30.52], [2.1, 8.24, 30.59], [0.18, 8.99, 30.16], [2.85, 11.5, 30.21], [1.43, 10.52, 29.47], [4.07, 10.0, 29.34], [5.26, 11.42, 28.58], [2.52, 8.97, 28.82], [0.77, 8.34, 28.34], [3.35, 7.39, 28.32], [3.3, 12.21, 45.12], [0.65, 13.21, 45.13], [4.19, 13.78, 44.7], [1.54, 1.82, 44.7], [0.06, 0.71, 44.12], [2.72, 0.15, 44.12], [3.88, 1.61, 43.3], [1.22, 13.98, 43.3], [4.63, 13.17, 42.87], [1.98, 12.25, 42.87], [1.07, 14.7, 41.5], [3.73, 0.9, 41.51], [1.84, 1.66, 41.14], [4.5, 13.93, 41.14], [3.03, 12.97, 40.37], [0.37, 12.45, 40.37], [1.55, 13.94, 39.59], [4.21, 1.66, 39.59], [2.32, 0.91, 39.25], [4.98, 14.69, 39.25], [4.05, 12.23, 37.81], [1.4, 13.19, 37.81], [4.82, 13.94, 37.48], [2.17, 1.65, 37.48], [0.69, 0.69, 36.7], [3.35, 0.16, 36.7], [4.53, 1.65, 35.92], [1.87, 13.95, 35.92], [5.3, 13.19, 35.58], [2.65, 12.23, 35.58], [1.72, 14.68, 34.14], [4.38, 0.91, 34.15], [2.49, 1.66, 33.81], [5.15, 13.93, 33.81], [3.67, 12.99, 33.04], [1.01, 12.45, 33.03], [2.19, 13.93, 32.23], [4.86, 1.66, 32.25], [2.96, 0.91, 31.87], [0.3, 14.69, 31.86], [4.67, 12.19, 30.52], [2.05, 13.21, 30.47], [0.09, 13.9, 30.09], [2.7, 1.58, 30.11], [1.23, 0.72, 29.21], [3.91, 0.08, 29.29], [5.06, 1.82, 28.81], [2.39, 13.88, 28.48], [0.58, 13.16, 28.36], [3.32, 12.1, 28.14]], "largest_force_eV_per_A": 0.062}, "run_times": ["structure search with the learned potential PET-MAD and D3 (258 atoms): 1,019 s on 16 vCPUs (AMD EPYC).", "r²SCAN+rVV10 potentials and edges of a bulk crystal in our DFT code, 2 runs (9 to 10 atoms): 5 s each on 16 vCPUs (AMD EPYC).", "HSE06 band edges of a bulk crystal in our DFT code, 2 runs (9 to 10 atoms): 7 to 8 s each on 16 vCPUs (AMD EPYC).", "r²SCAN+rVV10 relaxation of a slab in our DFT code, 3 runs (108 to 258 atoms): 120 to 762 s each on 16 vCPUs (AMD EPYC, Intel Xeon).", "r²SCAN+rVV10 single point of a slab in our DFT code, 3 runs (108 to 258 atoms): 68 to 385 s each on 16 vCPUs (AMD EPYC, Intel Xeon)."]}